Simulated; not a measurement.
{"series": "Thermal ALD on Mo(321) from MoO2I2", "what_changes": "the co-reactant", "about": "These values are gathered from the members' own records, and the series may have further members that aren't given here. A pair of members is compared in the methods that have both. The methods disagree on it if two put it in opposite orders, each by more than any stated margin, and it's otherwise too close to tell if one is within that margin. Signs are counted likewise. A percentage is null where the mean size is within the margin. Agreement between methods doesn't show that they're right.", "quantities": [{"quantity": "the lowest temperature at which the film grows, limited or not, in K", "methods_and_checks": ["Our own mean-field simulations of thermal ALD on one face of the film, every 25 °C from 50 to 650 °C, with rate constants from plane-wave DFT: rev-vdW-DF2's structures and vibrations, and each functional's single points. Doses are 10 Pa of the precursor for 2 s and 100 Pa of each co-reactant for 10 s. optB88-vdW is close kin to rev-vdW-DF2, and RPBE has no dispersion, which can give a molecule a false barrier to landing. The model has only the film's own surface and buries free carbon only where a quantity says so, so it can miss the decomposition that ends a real window. It assumes that by-products never return, so that an uphill cycle can run, that a dose of Si or B limits itself, and that just one layer of a compound film can react in a cycle, and mixes freely. It also assumes that H and a co-reactant's own species don't crowd the precursor's, though in DFT's layers they do. Many windows rest on that, so a note gives rev-vdW-DF2's value with shared crowding where it differs. Each cycle has its own list of steps, whose choice can change a carbon-bearing precursor's growth hundreds of times, and decide whether there is any. A full layer can jam, since a step's products need their whole size in it, which can give a false lack of growth. Growth can be very sensitive to those sizes: making one residue 7% smaller cut one cycle's a hundredfold, and giving fragments that differ only in H their own sizes, in place of one, moved some onsets by over 200 K, in several functionals alike. Growth counts as the film's where it's near its composition, the precursor doesn't go on depositing with its residues, and no one foreign solid stays favoured, with over one atom a nm² of its foreign elements on the face, through all the doses (in unlimited growth, the precursor's) of the last cycle, or of most of the last ones where they swing. One usually is after some dose, so a real film may be impure. Growth doesn't count as self-limited where a longer dose of the precursor, or of a co-reactant with Al or Zn, was found to raise the deposit steeply, to several layers. All four functionals put every checked deposition from a halide, a carbonyl or RuO4 too far uphill, by about half of its enthalpy's mean size, so a lack of growth, or etching, may be false even where they agree. This model missed our pass mark against published processes (70% of each outcome right, and temperatures within 50 K, better than guessing their median and 75% in order). So did an earlier version, whose cases guided its changes. It ran at its own doses, on flat faces, and is fitted to no case, but wasn't built blind to any. Growth counted, self-limited or not, at any temperature that the paper tried, unless one foreign solid stayed favoured. The figures are rev-vdW-DF2's. Its new cases are too few for a pass. Of 6 processes that grew the metal, it grew it in 3, but all of those are just old cases with one more dose. In 6 that grew an oxide or a nitride, it grew no metal, but nothing else either. For 7 precursors, its temperatures of decomposition were a mean 219 K from the published ones (42% of the absolute temperature; +162 K with its sign), or 120 K (23%; +40 K) if their carbon can become graphite, against 85 K for guessing their median. Many of the published ones are only upper bounds, and one is disputed. On the old cases, which are no test of the changes, it grew the metal in 19 of the 24 that did (RPBE in 4, and rev-vdW-DF2 in 2 if every adsorbate crowds every other), and wrongly in 3 of the 11 that didn't. It was off by 78 K (16%; +58 K) in 18 lowest reported temperatures of growth, against 47 K for guessing, and by 267 K (50%; +255 K) in 8 of decomposition, or 126 K (24%; +37 K) with graphite, against 86 K. Temperatures outside 50 to 650 °C count as those ends, and without graphite 9 of the 15 precursors didn't decompose below 650 °C. Most of the processes that grew the metal burn the ligands of Ru, Rh or Ir, and none confirms the model's growth from a chloride, or of a silicide or an aluminide. The model also missed our pass mark on published processes for Co, Cu, Ni, Pt, W and four nitrides, with no silicide or aluminide among them. They were listed beforehand, but the model was then changed after runs on closely related cycles, and a few weren't calculated. In rev-vdW-DF2 it grew the metal in 13 of 15 that did (7 if every adsorbate crowds every other, and 4 in RPBE), though two of those were only a Cu precursor's own decomposition. The count stayed at 13 until more of nitrogen's steps were added, which made it 14, but that came after these results had been seen, so the gain is no test. It grew the metal in just 2 of 12 more that had been set aside as poorer tests. It grew a conducting nitride in 2 of 10 that did, and only from 450 °C. Of 28 that gave an oxide, another nitride or nothing, it wrongly grew the conductor in 11 (4 with that crowding), and nothing in 14. With O₂ or O₃ as the only co-reactant, all 12 processes of Co, Cu, Ni and W really gave oxides, but it gave the metal in 7. It was off by a mean 122 K (23% of the absolute temperature; +89 K with its sign) in 11 lowest reported temperatures of growth, most of all on the nitrides, against 79 K for guessing their median. In 11 temperatures of decomposition, many only bounds and none on Cu or Ni, it was off by 264 K (51%; +264 K), or 135 K (26%; +84 K) with graphite, against 66 K. Those figures count as 650 °C the 2 that didn't grow below that, and the 7 that didn't decompose (1 with graphite)."], "members": [{"member": "Al(CH3)3", "note": "None up to 923 K in rev-vdW-DF2, r²SCAN+rVV10, optB88-vdW and RPBE. In RPBE it may lie at a temperature above 673 K whose equations couldn't be integrated. The cycles already deposit from 498 K in optB88-vdW (solid C), and only the favouring of that solid keeps this from counting. How much of it would form wasn't calculated. In the model all sites are alike, and each fragment and top has the best place that was found, so on this face every site can act as the step's edge, and the terraces have no paths of their own. MoO3 leaves as fast as its vapour pressure in the model allows at 650 °C in rev-vdW-DF2. That rate is an upper bound, and the pressure can be several powers of ten off, so any etching, onset or end of growth there is unsure. In rev-vdW-DF2 MoO2I2's dose is over 10,000 times its vapour pressure at 50 to 75 °C, so it would probably just condense there. The model doesn't let it, so any growth there may be false. In rev-vdW-DF2 at 50 to 150 °C the cycles leave over 1.5 units of adsorbed oxide on each nm². It's crowded by its footprint, a rough rule on which the growth can depend strongly. Near or below the simulated amounts of C* and O*, DFT's layers rebuild the face or react, so their saturation is unsure, and a real face may go on reacting."}, {"member": "B2H6", "note": "None up to 923 K in rev-vdW-DF2, r²SCAN+rVV10, optB88-vdW and RPBE. In RPBE it may lie at a temperature above 673 K whose equations couldn't be integrated. In the model all sites are alike, and each fragment and top has the best place that was found, so on this face every site can act as the step's edge, and the terraces have no paths of their own. MoO3 leaves as fast as its vapour pressure in the model allows at 625 to 650 °C in rev-vdW-DF2. That rate is an upper bound, and the pressure can be several powers of ten off, so any etching, onset or end of growth there is unsure. In rev-vdW-DF2 MoO2I2's dose is over 10,000 times its vapour pressure at 50 to 75 °C, so it would probably just condense there. The model doesn't let it, so any growth there may be false. Near or below the simulated amounts of B* and O*, DFT's layers rebuild the face or react, so their saturation is unsure, and a real face may go on reacting."}, {"member": "CH3OH", "note": "None up to 923 K in rev-vdW-DF2, r²SCAN+rVV10, optB88-vdW and RPBE. In RPBE it may lie at a temperature above 673 K whose equations couldn't be integrated. In the model all sites are alike, and each fragment and top has the best place that was found, so on this face every site can act as the step's edge, and the terraces have no paths of their own. MoO3 leaves as fast as its vapour pressure in the model allows at 650 °C in rev-vdW-DF2. That rate is an upper bound, and the pressure can be several powers of ten off, so any etching, onset or end of growth there is unsure. In rev-vdW-DF2 MoO2I2's dose is over 10,000 times its vapour pressure at 50 to 75 °C, so it would probably just condense there. The model doesn't let it, so any growth there may be false. Near or below the simulated amounts of O*, DFT's layers rebuild the face or react, so their saturation is unsure, and a real face may go on reacting."}, {"member": "H2", "note": "None up to 923 K in optB88-vdW and RPBE. In RPBE it may lie at a temperature above 673 K whose equations couldn't be integrated. With shared crowding, 898 K. The cycles already deposit from 723 K in rev-vdW-DF2 (solid MoO2), 798 K in r²SCAN+rVV10 (solid MoO2) and 773 K in optB88-vdW (solid MoO2), and only the favouring of that solid keeps this from counting. How much of it would form wasn't calculated. In the model all sites are alike, and each fragment and top has the best place that was found, so on this face every site can act as the step's edge, and the terraces have no paths of their own. MoO3 or MoOI2 leaves as fast as its vapour pressure in the model allows at 650 °C in rev-vdW-DF2; 400 to 425 °C in r²SCAN+rVV10. That rate is an upper bound, and the pressure can be several powers of ten off, so any etching, onset or end of growth there is unsure. In rev-vdW-DF2 MoO2I2's dose is over 10,000 times its vapour pressure at 50 to 75 °C, so it would probably just condense there. The model doesn't let it, so any growth there may be false. Near or below the simulated amounts of O*, DFT's layers rebuild the face or react, so their saturation is unsure, and a real face may go on reacting.", "rev-vdW-DF2": 873.0, "r²SCAN+rVV10": 923.0}, {"member": "H2O", "note": "None up to 923 K in rev-vdW-DF2, r²SCAN+rVV10, optB88-vdW and RPBE. In RPBE it may lie at a temperature above 673 K whose equations couldn't be integrated. In the model all sites are alike, and each fragment and top has the best place that was found, so on this face every site can act as the step's edge, and the terraces have no paths of their own. MoO3 leaves as fast as its vapour pressure in the model allows at 650 °C in rev-vdW-DF2. That rate is an upper bound, and the pressure can be several powers of ten off, so any etching, onset or end of growth there is unsure. In rev-vdW-DF2 MoO2I2's dose is over 10,000 times its vapour pressure at 50 to 75 °C, so it would probably just condense there. The model doesn't let it, so any growth there may be false. Near or below the simulated amounts of O*, DFT's layers rebuild the face or react, so their saturation is unsure, and a real face may go on reacting."}, {"member": "HCOOH", "note": "None up to 923 K in rev-vdW-DF2, r²SCAN+rVV10, optB88-vdW and RPBE. In RPBE it may lie at a temperature above 673 K whose equations couldn't be integrated. In the model all sites are alike, and each fragment and top has the best place that was found, so on this face every site can act as the step's edge, and the terraces have no paths of their own. MoO3 leaves as fast as its vapour pressure in the model allows at 650 °C in rev-vdW-DF2. That rate is an upper bound, and the pressure can be several powers of ten off, so any etching, onset or end of growth there is unsure. In rev-vdW-DF2 MoO2I2's dose is over 10,000 times its vapour pressure at 50 to 75 °C, so it would probably just condense there. The model doesn't let it, so any growth there may be false. Near or below the simulated amounts of O*, DFT's layers rebuild the face or react, so their saturation is unsure, and a real face may go on reacting."}, {"member": "N2H4", "note": "None up to 923 K in rev-vdW-DF2, r²SCAN+rVV10, optB88-vdW and RPBE. In RPBE it may lie at a temperature above 673 K whose equations couldn't be integrated. The cycles already deposit from 923 K in rev-vdW-DF2 (solid MoO2), and only the favouring of that solid keeps this from counting. How much of it would form wasn't calculated. In the model all sites are alike, and each fragment and top has the best place that was found, so on this face every site can act as the step's edge, and the terraces have no paths of their own. MoO3 leaves as fast as its vapour pressure in the model allows at 650 °C in rev-vdW-DF2. That rate is an upper bound, and the pressure can be several powers of ten off, so any etching, onset or end of growth there is unsure. In rev-vdW-DF2 MoO2I2's dose is over 10,000 times its vapour pressure at 50 to 75 °C, so it would probably just condense there. The model doesn't let it, so any growth there may be false. Near or below the simulated amounts of N* and O*, DFT's layers rebuild the face or react, so their saturation is unsure, and a real face may go on reacting."}, {"member": "NH3", "note": "None up to 923 K in rev-vdW-DF2, r²SCAN+rVV10, optB88-vdW and RPBE. In RPBE it may lie at a temperature above 673 K whose equations couldn't be integrated. In the model all sites are alike, and each fragment and top has the best place that was found, so on this face every site can act as the step's edge, and the terraces have no paths of their own. MoO3 leaves as fast as its vapour pressure in the model allows at 650 °C in rev-vdW-DF2. That rate is an upper bound, and the pressure can be several powers of ten off, so any etching, onset or end of growth there is unsure. In rev-vdW-DF2 MoO2I2's dose is over 10,000 times its vapour pressure at 50 to 75 °C, so it would probably just condense there. The model doesn't let it, so any growth there may be false. Near or below the simulated amounts of N* and O*, DFT's layers rebuild the face or react, so their saturation is unsure, and a real face may go on reacting."}, {"member": "O2", "note": "None up to 923 K in rev-vdW-DF2, r²SCAN+rVV10, optB88-vdW and RPBE. In RPBE it may lie at a temperature above 673 K whose equations couldn't be integrated. In the model all sites are alike, and each fragment and top has the best place that was found, so on this face every site can act as the step's edge, and the terraces have no paths of their own. MoO3 leaves as fast as its vapour pressure in the model allows at 650 °C in rev-vdW-DF2. That rate is an upper bound, and the pressure can be several powers of ten off, so any etching, onset or end of growth there is unsure. In rev-vdW-DF2 MoO2I2's dose is over 10,000 times its vapour pressure at 50 to 75 °C, so it would probably just condense there. The model doesn't let it, so any growth there may be false. Near or below the simulated amounts of O*, DFT's layers rebuild the face or react, so their saturation is unsure, and a real face may go on reacting."}, {"member": "O2 and then H2", "note": "None up to 923 K in optB88-vdW and RPBE. In RPBE it may lie at a temperature above 673 K whose equations couldn't be integrated. With shared crowding, none. The cycles already deposit from 798 K in rev-vdW-DF2 (solid MoO2), 823 K in r²SCAN+rVV10 (solid MoO2) and 873 K in optB88-vdW (solid MoO2), and only the favouring of that solid keeps this from counting. How much of it would form wasn't calculated. In the model all sites are alike, and each fragment and top has the best place that was found, so on this face every site can act as the step's edge, and the terraces have no paths of their own. MoO3 leaves as fast as its vapour pressure in the model allows at 650 °C in rev-vdW-DF2; 350 °C in RPBE. That rate is an upper bound, and the pressure can be several powers of ten off, so any etching, onset or end of growth there is unsure. In rev-vdW-DF2 MoO2I2's dose is over 10,000 times its vapour pressure at 50 to 75 °C, so it would probably just condense there. The model doesn't let it, so any growth there may be false. Up to 400 °C the film is etched as MoO3 in only some functionals (350 °C in RPBE), so that may be their error. At 350 °C that gas's vapour pressure is about 1e-16 Pa in rev-vdW-DF2, 1e-20 Pa in r²SCAN+rVV10, 1e-17 Pa in optB88-vdW and 1e-5 Pa in RPBE. Near or below the simulated amounts of O*, DFT's layers rebuild the face or react, so their saturation is unsure, and a real face may go on reacting.", "rev-vdW-DF2": 873.0, "r²SCAN+rVV10": 923.0}, {"member": "Si2H6", "note": "None up to 923 K in rev-vdW-DF2, r²SCAN+rVV10 and optB88-vdW. The cycles already deposit from 848 K in rev-vdW-DF2 (solid SiO2), 873 K in optB88-vdW (solid SiO2) and 723 K in RPBE (solid SiO2), and only the favouring of that solid keeps this from counting. How much of it would form wasn't calculated. In the model all sites are alike, and each fragment and top has the best place that was found, so on this face every site can act as the step's edge, and the terraces have no paths of their own. MoO3 or SiO leaves as fast as its vapour pressure in the model allows at 550 to 650 °C in rev-vdW-DF2; 550 to 650 °C in optB88-vdW; 425 to 525 °C in RPBE. That rate is an upper bound, and the pressure can be several powers of ten off, so any etching, onset or end of growth there is unsure. In rev-vdW-DF2 MoO2I2's dose is over 10,000 times its vapour pressure at 50 to 75 °C, so it would probably just condense there. The model doesn't let it, so any growth there may be false. Near or below the simulated amounts of O*, DFT's layers rebuild the face or react, so their saturation is unsure, and a real face may go on reacting.", "RPBE": 798.0}, {"member": "SiH4", "note": "None up to 923 K in rev-vdW-DF2, r²SCAN+rVV10 and optB88-vdW. The cycles already deposit from 848 K in rev-vdW-DF2 (solid SiO2), 873 K in optB88-vdW (solid SiO2) and 723 K in RPBE (solid SiO2), and only the favouring of that solid keeps this from counting. How much of it would form wasn't calculated. In the model all sites are alike, and each fragment and top has the best place that was found, so on this face every site can act as the step's edge, and the terraces have no paths of their own. MoO3 or SiO leaves as fast as its vapour pressure in the model allows at 550 to 650 °C in rev-vdW-DF2; 550 to 650 °C in optB88-vdW; 425 to 525 °C in RPBE. That rate is an upper bound, and the pressure can be several powers of ten off, so any etching, onset or end of growth there is unsure. In rev-vdW-DF2 MoO2I2's dose is over 10,000 times its vapour pressure at 50 to 75 °C, so it would probably just condense there. The model doesn't let it, so any growth there may be false. Near or below the simulated amounts of O*, DFT's layers rebuild the face or react, so their saturation is unsure, and a real face may go on reacting.", "RPBE": 798.0}], "agreement": {"margin": 25.0, "all methods but RPBE": {"on_each_member's_sign": {"agree": 2, "disagree": 0}, "on_each_pair's_order": {"agree": 0, "disagree": 0, "too_close_to_tell": 1}}, "all methods": {"on_each_member's_sign": {"agree": 2, "disagree": 0}, "on_each_pair's_order": {"agree": 0, "disagree": 0, "too_close_to_tell": 1}}, "r²SCAN+rVV10 against rev-vdW-DF2": {"on_each_member's_sign": {"agree": 2, "disagree": 0}, "on_each_pair's_order": {"agree": 0, "disagree": 0, "too_close_to_tell": 1}, "mean_difference": 50.0, "mean_absolute_difference_as_percent_of_the_mean_size": 5.7, "mean_absolute_difference_in_changes_between_members_as_percent_of_their_mean_size": null}}}, {"quantity": "the width of the film's window of self-limited growth up to 400 °C, in K (25 for each temperature in it)", "methods_and_checks": ["Our own mean-field simulations of thermal ALD on one face of the film, every 25 °C from 50 to 650 °C, with rate constants from plane-wave DFT: rev-vdW-DF2's structures and vibrations, and each functional's single points. Doses are 10 Pa of the precursor for 2 s and 100 Pa of each co-reactant for 10 s. optB88-vdW is close kin to rev-vdW-DF2, and RPBE has no dispersion, which can give a molecule a false barrier to landing. The model has only the film's own surface and buries free carbon only where a quantity says so, so it can miss the decomposition that ends a real window. It assumes that by-products never return, so that an uphill cycle can run, that a dose of Si or B limits itself, and that just one layer of a compound film can react in a cycle, and mixes freely. It also assumes that H and a co-reactant's own species don't crowd the precursor's, though in DFT's layers they do. Many windows rest on that, so a note gives rev-vdW-DF2's value with shared crowding where it differs. Each cycle has its own list of steps, whose choice can change a carbon-bearing precursor's growth hundreds of times, and decide whether there is any. A full layer can jam, since a step's products need their whole size in it, which can give a false lack of growth. Growth can be very sensitive to those sizes: making one residue 7% smaller cut one cycle's a hundredfold, and giving fragments that differ only in H their own sizes, in place of one, moved some onsets by over 200 K, in several functionals alike. Growth counts as the film's where it's near its composition, the precursor doesn't go on depositing with its residues, and no one foreign solid stays favoured, with over one atom a nm² of its foreign elements on the face, through all the doses (in unlimited growth, the precursor's) of the last cycle, or of most of the last ones where they swing. One usually is after some dose, so a real film may be impure. Growth doesn't count as self-limited where a longer dose of the precursor, or of a co-reactant with Al or Zn, was found to raise the deposit steeply, to several layers. All four functionals put every checked deposition from a halide, a carbonyl or RuO4 too far uphill, by about half of its enthalpy's mean size, so a lack of growth, or etching, may be false even where they agree. This model missed our pass mark against published processes (70% of each outcome right, and temperatures within 50 K, better than guessing their median and 75% in order). So did an earlier version, whose cases guided its changes. It ran at its own doses, on flat faces, and is fitted to no case, but wasn't built blind to any. Growth counted, self-limited or not, at any temperature that the paper tried, unless one foreign solid stayed favoured. The figures are rev-vdW-DF2's. Its new cases are too few for a pass. Of 6 processes that grew the metal, it grew it in 3, but all of those are just old cases with one more dose. In 6 that grew an oxide or a nitride, it grew no metal, but nothing else either. For 7 precursors, its temperatures of decomposition were a mean 219 K from the published ones (42% of the absolute temperature; +162 K with its sign), or 120 K (23%; +40 K) if their carbon can become graphite, against 85 K for guessing their median. Many of the published ones are only upper bounds, and one is disputed. On the old cases, which are no test of the changes, it grew the metal in 19 of the 24 that did (RPBE in 4, and rev-vdW-DF2 in 2 if every adsorbate crowds every other), and wrongly in 3 of the 11 that didn't. It was off by 78 K (16%; +58 K) in 18 lowest reported temperatures of growth, against 47 K for guessing, and by 267 K (50%; +255 K) in 8 of decomposition, or 126 K (24%; +37 K) with graphite, against 86 K. Temperatures outside 50 to 650 °C count as those ends, and without graphite 9 of the 15 precursors didn't decompose below 650 °C. Most of the processes that grew the metal burn the ligands of Ru, Rh or Ir, and none confirms the model's growth from a chloride, or of a silicide or an aluminide. The model also missed our pass mark on published processes for Co, Cu, Ni, Pt, W and four nitrides, with no silicide or aluminide among them. They were listed beforehand, but the model was then changed after runs on closely related cycles, and a few weren't calculated. In rev-vdW-DF2 it grew the metal in 13 of 15 that did (7 if every adsorbate crowds every other, and 4 in RPBE), though two of those were only a Cu precursor's own decomposition. The count stayed at 13 until more of nitrogen's steps were added, which made it 14, but that came after these results had been seen, so the gain is no test. It grew the metal in just 2 of 12 more that had been set aside as poorer tests. It grew a conducting nitride in 2 of 10 that did, and only from 450 °C. Of 28 that gave an oxide, another nitride or nothing, it wrongly grew the conductor in 11 (4 with that crowding), and nothing in 14. With O₂ or O₃ as the only co-reactant, all 12 processes of Co, Cu, Ni and W really gave oxides, but it gave the metal in 7. It was off by a mean 122 K (23% of the absolute temperature; +89 K with its sign) in 11 lowest reported temperatures of growth, most of all on the nitrides, against 79 K for guessing their median. In 11 temperatures of decomposition, many only bounds and none on Cu or Ni, it was off by 264 K (51%; +264 K), or 135 K (26%; +84 K) with graphite, against 66 K. Those figures count as 650 °C the 2 that didn't grow below that, and the 7 that didn't decompose (1 with graphite)."], "members": [{"member": "Al(CH3)3", "note": "In the model all sites are alike, and each fragment and top has the best place that was found, so on this face every site can act as the step's edge, and the terraces have no paths of their own. MoO3 leaves as fast as its vapour pressure in the model allows at 650 °C in rev-vdW-DF2. That rate is an upper bound, and the pressure can be several powers of ten off, so any etching, onset or end of growth there is unsure. In rev-vdW-DF2 MoO2I2's dose is over 10,000 times its vapour pressure at 50 to 75 °C, so it would probably just condense there. The model doesn't let it, so any growth there may be false. In rev-vdW-DF2 at 50 to 150 °C the cycles leave over 1.5 units of adsorbed oxide on each nm². It's crowded by its footprint, a rough rule on which the growth can depend strongly. Near or below the simulated amounts of C* and O*, DFT's layers rebuild the face or react, so their saturation is unsure, and a real face may go on reacting.", "rev-vdW-DF2": 0.0, "r²SCAN+rVV10": 0.0, "optB88-vdW": 0.0, "RPBE": 0.0}, {"member": "B2H6", "note": "In the model all sites are alike, and each fragment and top has the best place that was found, so on this face every site can act as the step's edge, and the terraces have no paths of their own. MoO3 leaves as fast as its vapour pressure in the model allows at 625 to 650 °C in rev-vdW-DF2. That rate is an upper bound, and the pressure can be several powers of ten off, so any etching, onset or end of growth there is unsure. In rev-vdW-DF2 MoO2I2's dose is over 10,000 times its vapour pressure at 50 to 75 °C, so it would probably just condense there. The model doesn't let it, so any growth there may be false. Near or below the simulated amounts of B* and O*, DFT's layers rebuild the face or react, so their saturation is unsure, and a real face may go on reacting.", "rev-vdW-DF2": 0.0, "r²SCAN+rVV10": 0.0, "optB88-vdW": 0.0, "RPBE": 0.0}, {"member": "CH3OH", "note": "In the model all sites are alike, and each fragment and top has the best place that was found, so on this face every site can act as the step's edge, and the terraces have no paths of their own. MoO3 leaves as fast as its vapour pressure in the model allows at 650 °C in rev-vdW-DF2. That rate is an upper bound, and the pressure can be several powers of ten off, so any etching, onset or end of growth there is unsure. In rev-vdW-DF2 MoO2I2's dose is over 10,000 times its vapour pressure at 50 to 75 °C, so it would probably just condense there. The model doesn't let it, so any growth there may be false. Near or below the simulated amounts of O*, DFT's layers rebuild the face or react, so their saturation is unsure, and a real face may go on reacting.", "rev-vdW-DF2": 0.0, "r²SCAN+rVV10": 0.0, "optB88-vdW": 0.0, "RPBE": 0.0}, {"member": "H2", "note": "In the model all sites are alike, and each fragment and top has the best place that was found, so on this face every site can act as the step's edge, and the terraces have no paths of their own. MoO3 or MoOI2 leaves as fast as its vapour pressure in the model allows at 650 °C in rev-vdW-DF2; 400 to 425 °C in r²SCAN+rVV10. That rate is an upper bound, and the pressure can be several powers of ten off, so any etching, onset or end of growth there is unsure. In rev-vdW-DF2 MoO2I2's dose is over 10,000 times its vapour pressure at 50 to 75 °C, so it would probably just condense there. The model doesn't let it, so any growth there may be false. Near or below the simulated amounts of O*, DFT's layers rebuild the face or react, so their saturation is unsure, and a real face may go on reacting.", "rev-vdW-DF2": 0.0, "r²SCAN+rVV10": 0.0, "optB88-vdW": 0.0, "RPBE": 0.0}, {"member": "H2O", "note": "In the model all sites are alike, and each fragment and top has the best place that was found, so on this face every site can act as the step's edge, and the terraces have no paths of their own. MoO3 leaves as fast as its vapour pressure in the model allows at 650 °C in rev-vdW-DF2. That rate is an upper bound, and the pressure can be several powers of ten off, so any etching, onset or end of growth there is unsure. In rev-vdW-DF2 MoO2I2's dose is over 10,000 times its vapour pressure at 50 to 75 °C, so it would probably just condense there. The model doesn't let it, so any growth there may be false. Near or below the simulated amounts of O*, DFT's layers rebuild the face or react, so their saturation is unsure, and a real face may go on reacting.", "rev-vdW-DF2": 0.0, "r²SCAN+rVV10": 0.0, "optB88-vdW": 0.0, "RPBE": 0.0}, {"member": "HCOOH", "note": "In the model all sites are alike, and each fragment and top has the best place that was found, so on this face every site can act as the step's edge, and the terraces have no paths of their own. MoO3 leaves as fast as its vapour pressure in the model allows at 650 °C in rev-vdW-DF2. That rate is an upper bound, and the pressure can be several powers of ten off, so any etching, onset or end of growth there is unsure. In rev-vdW-DF2 MoO2I2's dose is over 10,000 times its vapour pressure at 50 to 75 °C, so it would probably just condense there. The model doesn't let it, so any growth there may be false. Near or below the simulated amounts of O*, DFT's layers rebuild the face or react, so their saturation is unsure, and a real face may go on reacting.", "rev-vdW-DF2": 0.0, "r²SCAN+rVV10": 0.0, "optB88-vdW": 0.0, "RPBE": 0.0}, {"member": "N2H4", "note": "In the model all sites are alike, and each fragment and top has the best place that was found, so on this face every site can act as the step's edge, and the terraces have no paths of their own. MoO3 leaves as fast as its vapour pressure in the model allows at 650 °C in rev-vdW-DF2. That rate is an upper bound, and the pressure can be several powers of ten off, so any etching, onset or end of growth there is unsure. In rev-vdW-DF2 MoO2I2's dose is over 10,000 times its vapour pressure at 50 to 75 °C, so it would probably just condense there. The model doesn't let it, so any growth there may be false. Near or below the simulated amounts of N* and O*, DFT's layers rebuild the face or react, so their saturation is unsure, and a real face may go on reacting.", "rev-vdW-DF2": 0.0, "r²SCAN+rVV10": 0.0, "optB88-vdW": 0.0, "RPBE": 0.0}, {"member": "NH3", "note": "In the model all sites are alike, and each fragment and top has the best place that was found, so on this face every site can act as the step's edge, and the terraces have no paths of their own. MoO3 leaves as fast as its vapour pressure in the model allows at 650 °C in rev-vdW-DF2. That rate is an upper bound, and the pressure can be several powers of ten off, so any etching, onset or end of growth there is unsure. In rev-vdW-DF2 MoO2I2's dose is over 10,000 times its vapour pressure at 50 to 75 °C, so it would probably just condense there. The model doesn't let it, so any growth there may be false. Near or below the simulated amounts of N* and O*, DFT's layers rebuild the face or react, so their saturation is unsure, and a real face may go on reacting.", "rev-vdW-DF2": 0.0, "r²SCAN+rVV10": 0.0, "optB88-vdW": 0.0, "RPBE": 0.0}, {"member": "O2", "note": "In the model all sites are alike, and each fragment and top has the best place that was found, so on this face every site can act as the step's edge, and the terraces have no paths of their own. MoO3 leaves as fast as its vapour pressure in the model allows at 650 °C in rev-vdW-DF2. That rate is an upper bound, and the pressure can be several powers of ten off, so any etching, onset or end of growth there is unsure. In rev-vdW-DF2 MoO2I2's dose is over 10,000 times its vapour pressure at 50 to 75 °C, so it would probably just condense there. The model doesn't let it, so any growth there may be false. Near or below the simulated amounts of O*, DFT's layers rebuild the face or react, so their saturation is unsure, and a real face may go on reacting.", "rev-vdW-DF2": 0.0, "r²SCAN+rVV10": 0.0, "optB88-vdW": 0.0, "RPBE": 0.0}, {"member": "O2 and then H2", "note": "In the model all sites are alike, and each fragment and top has the best place that was found, so on this face every site can act as the step's edge, and the terraces have no paths of their own. MoO3 leaves as fast as its vapour pressure in the model allows at 650 °C in rev-vdW-DF2; 350 °C in RPBE. That rate is an upper bound, and the pressure can be several powers of ten off, so any etching, onset or end of growth there is unsure. In rev-vdW-DF2 MoO2I2's dose is over 10,000 times its vapour pressure at 50 to 75 °C, so it would probably just condense there. The model doesn't let it, so any growth there may be false. Up to 400 °C the film is etched as MoO3 in only some functionals (350 °C in RPBE), so that may be their error. At 350 °C that gas's vapour pressure is about 1e-16 Pa in rev-vdW-DF2, 1e-20 Pa in r²SCAN+rVV10, 1e-17 Pa in optB88-vdW and 1e-5 Pa in RPBE. Near or below the simulated amounts of O*, DFT's layers rebuild the face or react, so their saturation is unsure, and a real face may go on reacting.", "rev-vdW-DF2": 0.0, "r²SCAN+rVV10": 0.0, "optB88-vdW": 0.0, "RPBE": 0.0}, {"member": "Si2H6", "note": "In the model all sites are alike, and each fragment and top has the best place that was found, so on this face every site can act as the step's edge, and the terraces have no paths of their own. MoO3 or SiO leaves as fast as its vapour pressure in the model allows at 550 to 650 °C in rev-vdW-DF2; 550 to 650 °C in optB88-vdW; 425 to 525 °C in RPBE. That rate is an upper bound, and the pressure can be several powers of ten off, so any etching, onset or end of growth there is unsure. In rev-vdW-DF2 MoO2I2's dose is over 10,000 times its vapour pressure at 50 to 75 °C, so it would probably just condense there. The model doesn't let it, so any growth there may be false. Near or below the simulated amounts of O*, DFT's layers rebuild the face or react, so their saturation is unsure, and a real face may go on reacting.", "rev-vdW-DF2": 0.0, "r²SCAN+rVV10": 0.0, "optB88-vdW": 0.0, "RPBE": 0.0}, {"member": "SiH4", "note": "In the model all sites are alike, and each fragment and top has the best place that was found, so on this face every site can act as the step's edge, and the terraces have no paths of their own. MoO3 or SiO leaves as fast as its vapour pressure in the model allows at 550 to 650 °C in rev-vdW-DF2; 550 to 650 °C in optB88-vdW; 425 to 525 °C in RPBE. That rate is an upper bound, and the pressure can be several powers of ten off, so any etching, onset or end of growth there is unsure. In rev-vdW-DF2 MoO2I2's dose is over 10,000 times its vapour pressure at 50 to 75 °C, so it would probably just condense there. The model doesn't let it, so any growth there may be false. Near or below the simulated amounts of O*, DFT's layers rebuild the face or react, so their saturation is unsure, and a real face may go on reacting.", "rev-vdW-DF2": 0.0, "r²SCAN+rVV10": 0.0, "optB88-vdW": 0.0, "RPBE": 0.0}], "agreement": {"margin": 25.0, "all methods but RPBE": {"on_each_member's_sign": {"agree": 0, "disagree": 0, "too_close_to_tell": 12}, "on_each_pair's_order": {"agree": 0, "disagree": 0, "too_close_to_tell": 66}}, "all methods": {"on_each_member's_sign": {"agree": 0, "disagree": 0, "too_close_to_tell": 12}, "on_each_pair's_order": {"agree": 0, "disagree": 0, "too_close_to_tell": 66}}, "r²SCAN+rVV10 against rev-vdW-DF2": {"on_each_member's_sign": {"agree": 0, "disagree": 0, "too_close_to_tell": 12}, "on_each_pair's_order": {"agree": 0, "disagree": 0, "too_close_to_tell": 66}, "mean_difference": 0.0, "mean_absolute_difference_as_percent_of_the_mean_size": null, "mean_absolute_difference_in_changes_between_members_as_percent_of_their_mean_size": null}, "optB88-vdW against rev-vdW-DF2": {"on_each_member's_sign": {"agree": 0, "disagree": 0, "too_close_to_tell": 12}, "on_each_pair's_order": {"agree": 0, "disagree": 0, "too_close_to_tell": 66}, "mean_difference": 0.0, "mean_absolute_difference_as_percent_of_the_mean_size": null, "mean_absolute_difference_in_changes_between_members_as_percent_of_their_mean_size": null}, "RPBE against rev-vdW-DF2": {"on_each_member's_sign": {"agree": 0, "disagree": 0, "too_close_to_tell": 12}, "on_each_pair's_order": {"agree": 0, "disagree": 0, "too_close_to_tell": 66}, "mean_difference": 0.0, "mean_absolute_difference_as_percent_of_the_mean_size": null, "mean_absolute_difference_in_changes_between_members_as_percent_of_their_mean_size": null}}}]}